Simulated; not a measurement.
{"material": "amorphous As₉Si₇Se₈₄", "family": "chalcogenide glasses", "design": {"Ge": 0, "As": 9, "Sb": 0, "Si": 7, "Ga": 0, "chalcogens": {"Se": 100}}, "nominal_atomic_percent": {"As": 9, "Si": 7, "Se": 84.0}, "method": "One small cell of this glass, which a learned potential quenched from the melt. r²SCAN-D3 in the DFT code relaxed the atoms without spin, in a cell whose volume the potential had set, and HSE06 was run on the result. A gap lies between a cell's highest filled and lowest empty levels at Γ. The gap without tail states leaves about four orbitals per hundred atoms out of each band. The formation energy is from the elements' crystals, with no correction. The quench is many orders of magnitude faster than any real melt's, and the glass has no hydrogen or pores, so a deposited film may be denser or lighter. This composition may crystallise or unmix when it is really melted. In tests r²SCAN-D3 lowered the potential's resting cells by 20 to 75 meV/atom, so the potential's structures are approximate.", "check_against_measurements": "None of these values has been checked against measurements.", "atoms_in_the_cell": {"As": 6, "Se": 66, "Si": 6}, "shows_crystalline_order": false, "formation_energy_ev_per_atom": -0.052, "r2scan_gap_ev": 1.355, "r2scan_gap_without_tail_states_ev": 1.733, "hse06_gap_ev": 1.95, "hse06_gap_without_tail_states_ev": 2.359, "relaxation": {"converged": true, "steps": 57, "energy_change_ev": -5.575, "largest_force_left_ev_per_angstrom": 0.064}, "structure_from_the_learned_potential": {"cubic_cell_side_angstrom": 13.539, "positions_angstrom": {"As": [[10.933, 1.43, 6.842], [13.356, 8.327, 13.202], [4.156, 4.043, 2.18], [6.078, 2.564, 11.463], [7.207, 13.328, 4.638], [12.433, 5.258, 0.273]], "Se": [[12.945, 5.466, 4.786], [9.113, 2.768, 7.652], [9.479, 10.811, 3.234], [8.93, 11.73, 5.316], [2.139, 3.478, 0.939], [3.017, 2.027, 6.808], [11.659, 13.138, 9.998], [3.335, 7.572, 0.144], [2.376, 12.282, 2.0], [5.652, 12.911, 13.206], [10.693, 1.944, 4.477], [0.33, 10.644, 12.631], [11.701, 8.68, 1.405], [1.723, 8.187, 5.642], [1.422, 7.908, 1.438], [6.252, 0.031, 6.889], [10.498, 8.362, 7.324], [12.17, 3.049, 1.278], [6.783, 1.422, 13.493], [3.056, 4.78, 4.22], [4.648, 13.091, 9.649], [4.262, 6.793, 7.667], [8.262, 12.067, 1.623], [4.842, 4.58, 8.143], [1.141, 11.882, 9.119], [0.327, 13.362, 1.689], [4.785, 1.922, 3.276], [10.392, 7.13, 11.395], [11.883, 5.004, 6.835], [5.451, 11.802, 3.975], [7.93, 9.211, 13.129], [4.143, 10.422, 7.144], [10.808, 6.519, 1.604], [1.135, 4.372, 9.787], [11.282, 1.846, 10.697], [8.619, 3.098, 4.39], [13.052, 7.808, 4.904], [8.659, 3.954, 2.155], [6.081, 3.955, 6.225], [4.933, 8.986, 1.234], [12.82, 2.925, 7.293], [8.128, 3.764, 11.013], [8.046, 0.156, 10.161], [3.34, 9.582, 10.611], [1.89, 5.867, 11.491], [9.772, 10.341, 12.203], [8.3, 8.675, 8.1], [9.658, 12.422, 8.996], [5.193, 4.572, 12.542], [7.003, 8.304, 6.174], [9.903, 12.319, 13.49], [9.934, 2.432, 0.887], [8.494, 7.138, 4.787], [8.185, 7.042, 12.226], [12.843, 13.206, 3.808], [13.359, 8.425, 9.655], [11.637, 9.829, 8.808], [2.546, 13.478, 5.754], [13.295, 10.951, 4.299], [1.94, 6.559, 7.331], [2.331, 2.551, 10.81], [7.0, 6.563, 3.034], [3.796, 13.444, 11.852], [2.073, 10.831, 3.836], [11.165, 4.929, 11.763], [5.199, 8.062, 3.365]], "Si": [[3.341, 11.295, 9.106], [9.163, 2.115, 9.843], [4.553, 12.371, 5.996], [4.246, 3.071, 5.168], [2.983, 4.056, 12.434], [1.119, 10.101, 10.548]]}}, "structure_relaxed_by_dft": {"cubic_cell_side_angstrom": 13.539, "positions_angstrom": {"As": [[10.58, 2.797, 6.549], [0.189, 8.164, 13.439], [3.881, 4.109, 2.056], [6.268, 1.793, 11.762], [6.764, 13.397, 3.789], [12.775, 4.944, 1.132]], "Se": [[12.797, 6.978, 5.245], [9.141, 3.442, 8.393], [7.817, 11.011, 1.862], [8.303, 11.558, 4.084], [2.409, 2.623, 0.811], [3.339, 2.537, 7.064], [10.857, 12.213, 8.91], [3.957, 7.557, 13.334], [1.23, 12.84, 2.227], [4.838, 12.604, 13.316], [9.893, 4.784, 5.365], [0.736, 10.419, 12.735], [12.552, 8.426, 1.989], [2.894, 7.603, 5.973], [2.106, 7.513, 1.24], [6.236, 0.567, 6.067], [10.823, 9.128, 8.04], [12.454, 3.141, 2.699], [5.953, 1.032, 0.478], [2.5, 4.748, 3.928], [4.247, 13.311, 9.698], [4.408, 6.474, 9.14], [8.915, 12.479, 0.362], [5.604, 4.562, 8.426], [0.954, 11.614, 9.147], [12.439, 12.736, 1.844], [5.065, 2.579, 3.513], [11.411, 5.66, 11.362], [12.264, 5.955, 7.328], [4.628, 12.24, 3.584], [8.362, 7.897, 12.58], [4.125, 10.963, 6.895], [11.071, 6.615, 1.63], [0.918, 4.499, 10.03], [11.374, 0.885, 9.698], [8.13, 3.766, 4.171], [0.797, 8.593, 6.001], [8.904, 3.65, 1.948], [5.752, 5.096, 6.139], [5.221, 9.292, 0.786], [12.787, 3.691, 7.112], [8.575, 2.464, 11.892], [7.712, 13.529, 9.414], [3.613, 9.649, 10.324], [1.833, 5.488, 12.003], [8.773, 9.903, 11.398], [8.875, 7.663, 7.955], [9.014, 12.749, 7.597], [5.167, 3.972, 11.971], [8.016, 8.804, 6.14], [10.337, 11.031, 12.752], [10.546, 1.98, 1.93], [8.78, 7.815, 4.111], [9.103, 6.161, 11.214], [12.099, 13.318, 4.122], [0.338, 7.979, 9.825], [11.706, 8.939, 10.183], [2.393, 0.697, 5.923], [12.989, 11.436, 5.115], [2.492, 6.181, 7.887], [1.777, 2.347, 10.706], [6.828, 6.817, 3.249], [3.192, 13.32, 11.826], [1.359, 11.005, 3.622], [11.649, 3.864, 12.831], [5.308, 8.584, 3.014]], "Si": [[3.231, 11.427, 8.935], [9.213, 1.671, 9.818], [4.288, 12.942, 5.722], [4.094, 3.73, 5.242], [2.931, 3.488, 12.313], [1.347, 9.881, 10.59]]}}, "run_times": ["a learned potential's quench at 0.5 K/ps in LAMMPS, 4 melts to a run, 4 runs (400 atoms): 3,691 to 4,980 s each on 4 vCPUs (AMD EPYC, Intel Xeon).", "a learned potential's quench of 6 small cells in LAMMPS (81 atoms): 242 s on 4 vCPUs (AMD EPYC).", "r²SCAN-D3 relaxation, 6 runs (78 to 83 atoms): 701 to 1,202 s each on 16 vCPUs (Intel Xeon).", "r²SCAN-D3 single point, 6 runs (78 to 83 atoms): 10 to 21 s each on 16 vCPUs (AMD EPYC, Intel Xeon).", "HSE06 single point, 6 runs (78 to 83 atoms): 28 to 62 s each on 16 vCPUs (AMD EPYC, Intel Xeon)."]}